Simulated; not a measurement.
{"series": "The (001) films of Ni2Si (δ phase) with both faces ending in Ni that, as cut, lies 0.64 Å above the next layer, of Si", "what_changes": "the thickness", "about": "These values are gathered from the members' own records, and the series may have further members that aren't given here. A pair of members is compared in the methods that have both. The methods disagree on it if two put it in opposite orders, each by more than any stated margin, and it's otherwise too close to tell if one is within that margin. Signs are counted likewise. A percentage is null where the mean size is within the margin. Agreement between methods doesn't show that they're right.", "quantities": [{"quantity": "the ballistic conductance per area along [010], in 1/(fΩ m²)", "methods_and_checks": ["Plane-wave DFT in VASP, for perfect, free-standing cuts through the crystal, relaxed in r²SCAN in their shortest repeat, and scaled to each other method's lattice. Sizes are nominal. The ballistic conductance counts the open channels at 300 K, and isn't a resistivity. It hasn't been checked against measurements."], "members": [{"member": "0.35 nm, of Ni4Si2", "r²SCAN": 1.22, "PBEsol": 1.23, "RPBE": 1.19}, {"member": "0.70 nm, of Ni8Si4", "r²SCAN": 0.602, "PBEsol": 0.622, "RPBE": 0.614}, {"member": "1.05 nm, of Ni12Si6", "r²SCAN": 0.539, "PBEsol": 0.546, "RPBE": 0.526}, {"member": "1.75 nm, of Ni20Si10", "r²SCAN": 0.553, "PBEsol": 0.557, "RPBE": 0.534}], "agreement": {"margin": 0.02, "all methods": {"on_each_member's_sign": {"agree": 4, "disagree": 0}, "on_each_pair's_order": {"agree": 5, "disagree": 0, "too_close_to_tell": 1}}, "PBEsol against r²SCAN": {"on_each_member's_sign": {"agree": 4, "disagree": 0}, "on_each_pair's_order": {"agree": 5, "disagree": 0, "too_close_to_tell": 1}, "mean_difference": 0.0103, "mean_absolute_difference_as_percent_of_the_mean_size": 1.4, "mean_absolute_difference_in_changes_between_members_as_percent_of_their_mean_size": 2.4}, "RPBE against r²SCAN": {"on_each_member's_sign": {"agree": 4, "disagree": 0}, "on_each_pair's_order": {"agree": 5, "disagree": 0, "too_close_to_tell": 1}, "mean_difference": -0.0125, "mean_absolute_difference_as_percent_of_the_mean_size": 2.5, "mean_absolute_difference_in_changes_between_members_as_percent_of_their_mean_size": 6.3}}}, {"quantity": "the ballistic conductance per area along [100], in 1/(fΩ m²)", "methods_and_checks": ["Plane-wave DFT in VASP, for perfect, free-standing cuts through the crystal, relaxed in r²SCAN in their shortest repeat, and scaled to each other method's lattice. Sizes are nominal. The ballistic conductance counts the open channels at 300 K, and isn't a resistivity. It hasn't been checked against measurements."], "members": [{"member": "0.35 nm, of Ni4Si2", "r²SCAN": 0.697, "PBEsol": 0.683, "RPBE": 0.665}, {"member": "0.70 nm, of Ni8Si4", "r²SCAN": 0.667, "PBEsol": 0.683, "RPBE": 0.659}, {"member": "1.05 nm, of Ni12Si6", "r²SCAN": 0.427, "PBEsol": 0.431, "RPBE": 0.414}, {"member": "1.75 nm, of Ni20Si10", "r²SCAN": 0.464, "PBEsol": 0.467, "RPBE": 0.461}], "agreement": {"margin": 0.02, "all methods": {"on_each_member's_sign": {"agree": 4, "disagree": 0}, "on_each_pair's_order": {"agree": 5, "disagree": 0, "too_close_to_tell": 1}}, "PBEsol against r²SCAN": {"on_each_member's_sign": {"agree": 4, "disagree": 0}, "on_each_pair's_order": {"agree": 5, "disagree": 0, "too_close_to_tell": 1}, "mean_difference": 0.00225, "mean_absolute_difference_as_percent_of_the_mean_size": 1.6, "mean_absolute_difference_in_changes_between_members_as_percent_of_their_mean_size": 9.0}, "RPBE against r²SCAN": {"on_each_member's_sign": {"agree": 4, "disagree": 0}, "on_each_pair's_order": {"agree": 5, "disagree": 0, "too_close_to_tell": 1}, "mean_difference": -0.014, "mean_absolute_difference_as_percent_of_the_mean_size": 2.5, "mean_absolute_difference_in_changes_between_members_as_percent_of_their_mean_size": 9.1}}}, {"quantity": "the excess energy over the bulk and any surplus element, for the nominal surface, as a mean of both faces, in J/m²", "methods_and_checks": ["Plane-wave DFT in VASP, for perfect, free-standing cuts through the crystal, relaxed in r²SCAN in their shortest repeat, and scaled to each other method's lattice. Sizes are nominal. The ballistic conductance counts the open channels at 300 K, and isn't a resistivity. It hasn't been checked against measurements."], "members": [{"member": "0.35 nm, of Ni4Si2", "r²SCAN": 2.21, "PBEsol": 2.36, "RPBE": 1.75}, {"member": "0.70 nm, of Ni8Si4", "r²SCAN": 2.19, "PBEsol": 2.33, "RPBE": 1.73}, {"member": "1.05 nm, of Ni12Si6", "r²SCAN": 2.21, "PBEsol": 2.35, "RPBE": 1.75}, {"member": "1.75 nm, of Ni20Si10", "r²SCAN": 2.21, "PBEsol": 2.35, "RPBE": 1.75}], "agreement": {"margin": 0.03, "all methods": {"on_each_member's_sign": {"agree": 4, "disagree": 0}, "on_each_pair's_order": {"agree": 0, "disagree": 0, "too_close_to_tell": 6}}, "PBEsol against r²SCAN": {"on_each_member's_sign": {"agree": 4, "disagree": 0}, "on_each_pair's_order": {"agree": 0, "disagree": 0, "too_close_to_tell": 6}, "mean_difference": 0.143, "mean_absolute_difference_as_percent_of_the_mean_size": 6.5, "mean_absolute_difference_in_changes_between_members_as_percent_of_their_mean_size": null}, "RPBE against r²SCAN": {"on_each_member's_sign": {"agree": 4, "disagree": 0}, "on_each_pair's_order": {"agree": 0, "disagree": 0, "too_close_to_tell": 6}, "mean_difference": -0.46, "mean_absolute_difference_as_percent_of_the_mean_size": 20.9, "mean_absolute_difference_in_changes_between_members_as_percent_of_their_mean_size": null}}}]}